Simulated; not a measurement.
{"series": "Wet etching by F⁻, with 3 further water molecules: Si–H, with F or GeH₃ on the centre", "what_changes": "the number of GeH₃ groups on the centre", "about": "These values are gathered from the members' own records, and the series may have further members that aren't given here. A pair of members is compared in the methods that have both. The methods disagree on it if two put it in opposite orders, each by more than any stated margin, and it's otherwise too close to tell if one is within that margin. Signs are counted likewise. A percentage is null where the mean size is within the margin. Agreement between methods doesn't show that they're right.", "quantities": [{"quantity": "the free-energy barrier at 25 °C, in kJ/mol, as the largest rise from the separate reactants, their complex or an intermediate", "methods_and_checks": ["Each cluster is a free molecule, whose name gives the bond that breaks after a dash, or as atoms 1 and 2 of its SMILES, and one step's rate isn't a film's etch rate. The functionals' values are def2-TZVPD single points by PySCF 2.15.1, in SMD water unless another continuum is named, on B3LYP-D4's structures, which a learned potential proposed, and with B3LYP-D4's vibrations. Any CCSD(T) is Psi4 1.11's DLPNO, with MP2's correction to the basis limit and ωB97M-V's solvation. The separate reactants are the cluster alone, and the etchant with its waters, each at 1 mol/L but for water, which is pure. Every method's barrier is along the path whose top is the lowest found by ωB97M-V, though it may start from a minimum beside that path, and every method's highest free energy is on that same path, which needn't be the lowest by the other methods. These calculations missed their check against measurements. ωB97M-V's barriers are 13 kJ/mol (17%) off on average for molecules in water, and order 49 of 53 clearly different pairs rightly, but its differences are about as far off as the measured ones are large. Against films' etch rates it's 27 kJ/mol (30%) off for Si, Ge and their compounds, and 44 (54%) too low for metals' oxides. It orders only 24 of 35 clear pairs of films rightly, and wrongly makes nitride faster than silica in dilute HF, and Ge slower than Si in H₂O₂."], "members": [{"member": "SiF₃–H", "note": "Associative.", "ωB97M-V": 76.2, "PBE0-D3(BJ)": 66.2, "r²SCAN-D4": 53.6, "LC-ωPBE-D3(BJ)": 71.2, "CCSD(T)": 88.3, "ωB97M-V in C-PCM": 76.9}, {"member": "Si(GeH₃)F₂–H", "note": "Associative.", "ωB97M-V": 81.1, "PBE0-D3(BJ)": 74.5, "r²SCAN-D4": 66.6, "LC-ωPBE-D3(BJ)": 82.0, "CCSD(T)": 91.5, "ωB97M-V in C-PCM": 80.0}, {"member": "Si(GeH₃)₂F–H", "note": "Associative.", "ωB97M-V": 97.6, "PBE0-D3(BJ)": 91.0, "r²SCAN-D4": 76.1, "LC-ωPBE-D3(BJ)": 104.7, "ωB97M-V in C-PCM": 98.3}, {"member": "Si(GeH₃)₃–H", "note": "Associative.", "ωB97M-V": 128.5, "PBE0-D3(BJ)": 121.2, "r²SCAN-D4": 110.7, "LC-ωPBE-D3(BJ)": 134.0, "ωB97M-V in C-PCM": 124.8}], "agreement": {"margin": 4.0, "all methods": {"on_each_member's_sign": {"agree": 4, "disagree": 0}, "on_each_pair's_order": {"agree": 5, "disagree": 0, "too_close_to_tell": 1}}, "PBE0-D3(BJ) against ωB97M-V": {"on_each_member's_sign": {"agree": 4, "disagree": 0}, "on_each_pair's_order": {"agree": 6, "disagree": 0}, "mean_difference": -7.62, "mean_absolute_difference_as_percent_of_the_mean_size": 8.0, "mean_absolute_difference_in_changes_between_members_as_percent_of_their_mean_size": 6.3}, "r²SCAN-D4 against ωB97M-V": {"on_each_member's_sign": {"agree": 4, "disagree": 0}, "on_each_pair's_order": {"agree": 6, "disagree": 0}, "mean_difference": -19.1, "mean_absolute_difference_as_percent_of_the_mean_size": 19.9, "mean_absolute_difference_in_changes_between_members_as_percent_of_their_mean_size": 16.1}, "LC-ωPBE-D3(BJ) against ωB97M-V": {"on_each_member's_sign": {"agree": 4, "disagree": 0}, "on_each_pair's_order": {"agree": 6, "disagree": 0}, "mean_difference": 2.13, "mean_absolute_difference_as_percent_of_the_mean_size": 4.8, "mean_absolute_difference_in_changes_between_members_as_percent_of_their_mean_size": 23.6}, "ωB97M-V in C-PCM against ωB97M-V": {"on_each_member's_sign": {"agree": 4, "disagree": 0}, "on_each_pair's_order": {"agree": 5, "disagree": 0, "too_close_to_tell": 1}, "mean_difference": -0.85, "mean_absolute_difference_as_percent_of_the_mean_size": 1.6, "mean_absolute_difference_in_changes_between_members_as_percent_of_their_mean_size": 8.7}, "CCSD(T) against ωB97M-V": {"on_each_member's_sign": {"agree": 2, "disagree": 0}, "on_each_pair's_order": {"agree": 0, "disagree": 0, "too_close_to_tell": 1}, "mean_difference": 11.2, "mean_absolute_difference_as_percent_of_the_mean_size": 14.3, "mean_absolute_difference_in_changes_between_members_as_percent_of_their_mean_size": 34.7}}}, {"quantity": "the path's highest free energy above the separate reactants at 25 °C, in kJ/mol", "methods_and_checks": ["Each cluster is a free molecule, whose name gives the bond that breaks after a dash, or as atoms 1 and 2 of its SMILES, and one step's rate isn't a film's etch rate. The functionals' values are def2-TZVPD single points by PySCF 2.15.1, in SMD water unless another continuum is named, on B3LYP-D4's structures, which a learned potential proposed, and with B3LYP-D4's vibrations. Any CCSD(T) is Psi4 1.11's DLPNO, with MP2's correction to the basis limit and ωB97M-V's solvation. The separate reactants are the cluster alone, and the etchant with its waters, each at 1 mol/L but for water, which is pure. Every method's barrier is along the path whose top is the lowest found by ωB97M-V, though it may start from a minimum beside that path, and every method's highest free energy is on that same path, which needn't be the lowest by the other methods. These calculations missed their check against measurements. ωB97M-V's barriers are 13 kJ/mol (17%) off on average for molecules in water, and order 49 of 53 clearly different pairs rightly, but its differences are about as far off as the measured ones are large. Against films' etch rates it's 27 kJ/mol (30%) off for Si, Ge and their compounds, and 44 (54%) too low for metals' oxides. It orders only 24 of 35 clear pairs of films rightly, and wrongly makes nitride faster than silica in dilute HF, and Ge slower than Si in H₂O₂."], "members": [{"member": "SiF₃–H", "ωB97M-V": 41.6, "PBE0-D3(BJ)": 38.5, "r²SCAN-D4": 28.2, "LC-ωPBE-D3(BJ)": 43.3, "CCSD(T)": 57.7, "ωB97M-V in C-PCM": 39.1}, {"member": "Si(GeH₃)F₂–H", "ωB97M-V": 68.3, "PBE0-D3(BJ)": 67.4, "r²SCAN-D4": 54.3, "LC-ωPBE-D3(BJ)": 76.2, "CCSD(T)": 83.7, "ωB97M-V in C-PCM": 61.0}, {"member": "Si(GeH₃)₂F–H", "ωB97M-V": 97.6, "PBE0-D3(BJ)": 91.0, "r²SCAN-D4": 76.1, "LC-ωPBE-D3(BJ)": 104.7, "ωB97M-V in C-PCM": 93.9}, {"member": "Si(GeH₃)₃–H", "ωB97M-V": 128.5, "PBE0-D3(BJ)": 121.2, "r²SCAN-D4": 110.7, "LC-ωPBE-D3(BJ)": 134.0, "ωB97M-V in C-PCM": 124.8}], "agreement": {"margin": 4.0, "all methods": {"on_each_member's_sign": {"agree": 4, "disagree": 0}, "on_each_pair's_order": {"agree": 6, "disagree": 0}}, "PBE0-D3(BJ) against ωB97M-V": {"on_each_member's_sign": {"agree": 4, "disagree": 0}, "on_each_pair's_order": {"agree": 6, "disagree": 0}, "mean_difference": -4.47, "mean_absolute_difference_as_percent_of_the_mean_size": 5.3, "mean_absolute_difference_in_changes_between_members_as_percent_of_their_mean_size": 7.8}, "r²SCAN-D4 against ωB97M-V": {"on_each_member's_sign": {"agree": 4, "disagree": 0}, "on_each_pair's_order": {"agree": 6, "disagree": 0}, "mean_difference": -16.7, "mean_absolute_difference_as_percent_of_the_mean_size": 19.9, "mean_absolute_difference_in_changes_between_members_as_percent_of_their_mean_size": 9.7}, "LC-ωPBE-D3(BJ) against ωB97M-V": {"on_each_member's_sign": {"agree": 4, "disagree": 0}, "on_each_pair's_order": {"agree": 6, "disagree": 0}, "mean_difference": 5.55, "mean_absolute_difference_as_percent_of_the_mean_size": 6.6, "mean_absolute_difference_in_changes_between_members_as_percent_of_their_mean_size": 7.0}, "ωB97M-V in C-PCM against ωB97M-V": {"on_each_member's_sign": {"agree": 4, "disagree": 0}, "on_each_pair's_order": {"agree": 6, "disagree": 0}, "mean_difference": -4.3, "mean_absolute_difference_as_percent_of_the_mean_size": 5.1, "mean_absolute_difference_in_changes_between_members_as_percent_of_their_mean_size": 5.0}, "CCSD(T) against ωB97M-V": {"on_each_member's_sign": {"agree": 2, "disagree": 0}, "on_each_pair's_order": {"agree": 1, "disagree": 0}, "mean_difference": 15.8, "mean_absolute_difference_as_percent_of_the_mean_size": 28.7, "mean_absolute_difference_in_changes_between_members_as_percent_of_their_mean_size": 2.6}}}]}